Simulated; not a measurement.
{"title": "Diffusion of B through fcc Co, as an interstitial", "series": ["B in elemental metals, between the sites", "Light impurities in fcc Co, between the sites"], "method": "Plane-wave PAW DFT in VASP 6.6.1, in a neutral periodic cell of the ideal crystal, of fixed size, with no spin–orbit coupling. The crystal is treated as wholly ferromagnetic, even above its Curie point, and RPBE leads since r²SCAN overstates such metals' magnetism. No other magnetic order was tried. The learned potentials PET-OMat-S 1.0 and PET-MAD-S 1.6 proposed structures and shaped the optimiser's steps, and give none of the values. RPBE relaxed them with quicker settings: a coarse 2×2×2 k-mesh, a smearing of 0.2 eV, a cutoff of 400 eV, and softer PAW datasets, some with fewer semicore shells. Those also gave the guest's force constants, by central differences with the host held still. Its final energies are single points at 500 eV, with the recommended or harder datasets, on a 6×6×6 mesh in the coarse mesh's density (Harris's energy), extrapolated from a smearing of 0.1 eV to none. For those each structure was given any symmetry that it had within 0.1 Å, and stretched to those datasets' lattice, which was relaxed at 800 eV. r²SCAN and PBEsol gave single points at those structures on the coarse mesh, stretched to each one's own lattice, and take RPBE's correction for the mesh and its force constants. Each relaxed its own gases and elements.", "search": "Between them the potentials found 5 forms and tried 24 paths. RPBE's runs on those that could matter numbered 2 for single points, 1 for relaxations and 1 for searches for saddles. Each new saddle that converged was followed down to its ends. Twenty random cases were searched again, harder and from another seed but with the same potentials. They gave no path that was over 0.02 eV (1%) lower. The guest may push out a host atom that stays near, but the crystal has no other defect. In a real film, grain boundaries are often much faster than the lattice.", "definitions": "A migration barrier is the highest saddle of the lowest path found on which the guest can travel without end in those directions, over its lowest form. Directions are on the conventional cell's three axes. The diffusivity is a lone interstitial's, from harmonic transition-state theory for each hop found, summed over the crystal's network of them. It counts only the guest's own vibrations, and leaves out the host's, tunnelling, recrossing, expansion, melting and changes of phase. The theory fails where a barrier is under a few kT, and an error of 0.1 eV is 0.75 decades at 400 °C. The activation energy and D₀ are those of the tangent to ln D against 1/kT. The permeability is the interstitials' steady flux times a film's thickness, with 1 bar of each named gas on one side and no guest on the other. It assumes a dilute solution, surfaces in equilibrium with the gases, and that no compound of the guest forms, so under a reactive gas it's only a coefficient, to be scaled down to the guest's real activity. A relaxation volume is the defect's swelling of the crystal at a fixed shape: the rise in the cell's pressure times its volume, over the bulk modulus for an even scaling of the perfect crystal. A free crystal's can differ much where the crystal is anisotropic or its atoms shift under pressure, and a small one even in sign. The strain energy is roughly what the even swelling would release, and hasn't been taken off.", "known_errors": "The main method was set against measurements of B, C, N or O in metals, few of which are the metals of chips: 17 activation energies were off by 11% on average (0.16 eV, at worst 0.59, and 8 too high), and their changes between hosts by 43%, with the right sign in 26 of the 27 large ones; 14 diffusivities were off by 1.3 decades on average (at worst 2.8, and 2 too high). That missed our marks for the diffusivities. Any other quantity here is unchecked. In tests, a still finer mesh moved barriers by up to 0.04 eV (3%) in eight cases, harder datasets at 600 eV by up to 0.01 eV (1%) in six, and a self-consistent density by as much in five. The fine mesh's own correction can be 0.2 eV (about 10%), so the path that the coarse one chose may not be quite the lowest. The cell's size wasn't tested. Relaxation volumes come from the coarse mesh, and were up to 12% off for five interstitials, and probably about 20% for copper's vacancy, though one doubtful test gave 50%. A hop that seemed to lie well under the highest had only one single point, which can miss its top.", "host": {"name": "fcc Co", "structure": "face-centred cubic", "space_group": "Fm-3m (225)", "RPBE lattice constants, Å": [3.554, 3.554, 3.554], "RPBE bulk modulus, under a uniform stretch with no relaxation, GPa": 189, "supercell": "108 sites, about 10 Å or more from their images", "moment, μB per atom": {"RPBE": 1.71, "r²SCAN": 1.88, "PBEsol": 1.6}}, "traps": "In RPBE, a vacancy binds this guest by 0.97 eV. Such traps lower the effective diffusivity, but not the steady permeation by interstitials.", "values": {"migration barrier in all three dimensions, eV": {"static": {"RPBE": 1.38, "r²SCAN": 1.3, "PBEsol": 1.57}, "with zero-point energies": {"RPBE": 1.35, "r²SCAN": 1.27, "PBEsol": 1.54}}, "agreement": "RPBE, r²SCAN and PBEsol put the lowest static barrier from 1.30 to 1.57 eV, a spread of 20% of RPBE's value.", "diffusivity": {"log₁₀ D, with D in m²/s": {"100 °C": {"RPBE": -24.2, "r²SCAN": -23.1, "PBEsol": -26.8}, "400 °C": {"RPBE": -16.0, "r²SCAN": -15.3, "PBEsol": -17.4}, "800 °C": {"RPBE": -12.1, "r²SCAN": -11.7, "PBEsol": -13.0}}, "activation energy at 400 °C, eV": {"RPBE": 1.38, "r²SCAN": 1.29, "PBEsol": 1.57}, "log₁₀ D₀ at 400 °C, with D₀ in m²/s": {"RPBE": -5.7, "r²SCAN": -5.7, "PBEsol": -5.7}}, "log₁₀ of the permeability, in atoms m⁻¹ s⁻¹": {"under B₂H₆ and H₂": {"100 °C": {"RPBE": 6.0, "r²SCAN": -6.0, "PBEsol": 6.4}, "400 °C": {"RPBE": 16.0, "r²SCAN": 9.3, "PBEsol": 16.2}, "800 °C": {"RPBE": 20.7, "r²SCAN": 16.5, "PBEsol": 20.8}}}}, "the lowest form, in RPBE": {"form": "The guest lies 1.78 Å from the nearest site, which is one of Co.", "guest's nearest atoms' distances, Å": {"Co": [1.93, 1.93, 1.93, 1.93, 1.93, 1.93]}, "guest's Bader charge, e": -0.3, "guest's Bader volume, Å³": 6.8, "guest's moment, μB": -0.13, "change in the cell's moment, μB": -2.6, "quanta of the guest's vibrations, meV": [77, 77, 77], "relaxation volume, Å³": 6.8, "strain energy of the fixed cell, eV": 0.02, "atoms around the guest (x y z from it, Å)": "Co 0.00 0.00 -1.93; Co 0.00 0.00 1.93; Co -1.93 0.00 0.00; Co 1.93 0.00 0.00; Co 0.00 -1.93 0.00; Co 0.00 1.93 0.00; Co -1.79 -1.79 -1.79; Co -1.79 1.79 -1.79; Co 1.79 -1.79 -1.79; Co 1.79 1.79 -1.79; Co -1.79 -1.79 1.79; Co -1.79 1.79 1.79; Co 1.79 -1.79 1.79; Co 1.79 1.79 1.79"}, "the highest saddle for travel in all three dimensions, in RPBE": {"on a hop in which": "the guest moves 2.51 Å", "form": "The guest lies 1.26 Å from the nearest site, which is one of Co.", "guest's nearest atoms' distances, Å": {"Co": [1.79, 1.79, 2.12, 2.12, 2.12, 2.12]}, "guest's Bader charge, e": -0.12, "guest's Bader volume, Å³": 7.0, "guest's moment, μB": -0.11, "change in the cell's moment, μB": -2.5, "quanta of the guest's vibrations across the path, meV": [54, 113], "relaxation volume, Å³": 8.7, "strain energy of the fixed cell, eV": 0.04, "atoms around the guest (x y z from it, Å)": "Co -1.26 0.00 -1.26; Co 1.26 0.00 1.26; Co 0.86 -1.73 -0.86; Co 0.86 1.73 -0.86; Co -0.86 -1.73 0.86; Co -0.86 1.73 0.86; Co 2.66 0.00 -0.87; Co 0.87 0.00 -2.66; Co -0.87 0.00 2.66; Co -2.66 0.00 0.87; Co -2.73 -1.85 -0.91; Co -2.73 1.85 -0.91; Co -0.91 -1.85 -2.73; Co -0.91 1.85 -2.73; Co 0.91 -1.85 2.73; Co 0.91 1.85 2.73; Co 2.73 -1.85 0.91; Co 2.73 1.85 0.91"}, "path": {"about": "These hops can be repeated without end, with any steps between forms that differ by under 0.35 Å, which are taken to have no barrier and aren't listed. Energies here are RPBE's with the quicker settings, which can be 0.1 eV or more off, over form A, which is the lowest. A form with no energy wasn't fully relaxed in DFT, and its shape may be a learned potential's.", "forms": {"A": {"energy, eV": 0.0, "form": "The guest lies 1.78 Å from the nearest site, which is one of Co.", "guest's nearest atoms' distances, Å": {"Co": [1.93, 1.93, 1.93, 1.93, 1.93, 1.93]}}}, "hops": [{"from": "A", "to": "A", "in which": "the guest moves 2.51 Å", "top, eV": 1.37}]}, "run_times": ["a perfect crystal, relaxed in r²SCAN in VASP, 3 runs (1 to 12 atoms): 142 to 417 s each on 32 vCPUs (AMD EPYC, Intel Xeon).", "a perfect crystal, relaxed in PBEsol in VASP, 3 runs (1 to 12 atoms): 55 to 209 s each on 32 vCPUs (AMD EPYC, Intel Xeon).", "a perfect crystal, relaxed in RPBE in VASP, 4 runs (1 to 12 atoms): 42 to 324 s each on 32 vCPUs (AMD EPYC).", "a reference gas, relaxed in r²SCAN in VASP, with its vibrations, 2 runs (2 to 8 atoms): 197 to 926 s each on 16 vCPUs (AMD EPYC).", "a reference gas, relaxed in PBEsol in VASP, with its vibrations, 2 runs (2 to 8 atoms): 195 to 347 s each on 16 vCPUs (AMD EPYC).", "a reference gas, relaxed in RPBE in VASP, with its vibrations, 2 runs (2 to 8 atoms): 90 to 338 s each on 16 vCPUs (AMD EPYC).", "single points in RPBE in VASP, with Bader charges by critic2, and RPBE's levels on the fine mesh, 3 runs (108 to 109 atoms): 2,041 to 5,907 s each on 32 vCPUs (AMD EPYC).", "a r²SCAN single point in VASP, on the coarse mesh, 3 runs (108 to 109 atoms): 3,803 to 5,477 s each on 16 vCPUs (AMD EPYC).", "a PBEsol single point in VASP, on the coarse mesh, 3 runs (108 to 109 atoms): 1,666 to 2,088 s each on 16 vCPUs (AMD EPYC).", "a search for forms and paths with the learned potential PET-OMat-S 1.0, which only proposes structures (109 atoms): 232 s on 8 vCPUs (AMD EPYC).", "a search for forms and paths with the learned potential PET-MAD-S 1.6, which only proposes structures (109 atoms): 505 s on 8 vCPUs (AMD EPYC).", "the choice of the next runs, with any further paths from the learned potential PET-OMat-S 1.0, 3 runs: 3 s each on 4 vCPUs (AMD EPYC, Intel Xeon).", "a RPBE single point in VASP, to screen a proposed structure, 2 runs (109 atoms): 1,079 to 1,212 s each on 16 vCPUs (AMD EPYC, Intel Xeon).", "a RPBE relaxation in VASP, with the guest's force constants (109 atoms): 2,883 s on 32 vCPUs (AMD EPYC).", "a RPBE search for a saddle in VASP, with the guest's force constants and a descent to its ends (109 atoms): 4,597 s on 32 vCPUs (Intel Xeon)."]}